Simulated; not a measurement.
{"reaction": "MoCl4 + SiH3N(CH3)2 → Mo(N(CH3)2)Cl3 + SiH3Cl", "what": "Exchange of ligands in the gas: Cl on Mo changes places with N(CH3)2 on the Si of SiH3N(CH3)2.", "about": "One reaction of two uncharged molecules in the gas. The first is a precursor for atomic layer or chemical vapour deposition, a fragment of one or the product of its earlier exchanges, and the other a co-reactant, etchant, by-product or radical that it may meet. Such reactions run where doses overlap, and are only analogues of those on a surface. The reaction was listed by rule, so the same pair may react faster in another way, and its molecules may never have been made. Each is taken as a monomer, though some, such as BH3 and many of Al's, dimerise. Formulas show which atoms are joined, and no multiple bonds.", "method": {"program": "PySCF 2.15.1, in Gaussian basis sets with density fitting. Elements beyond Kr have scalar-relativistic core potentials, and lighter ones no relativity.", "search": "The learned potential OrbMol-v2 searched each molecule's shapes, conformers and spins. It sought the path from random guesses with the bonds half made, and by drawing the free molecules together, and followed each saddle down on both sides. Isomers of one complex are taken to interconvert freely.", "structures": "The lowest few forms of each molecule and the lowest path's saddles were relaxed in ωB97X-D3(BJ), in def2-TZVP with def2-SVP on C and H. So were that path's intermediates, and the reactants' complex and the deepest one where the potential binds them by over 34 kJ/mol, in one whole spin. That functional also gave the harmonic vibrations (by finite differences), the dipoles, the Mayer bond orders and the Hirshfeld charges, whose free atoms are spherical, spin-restricted Hartree–Fock ones.", "energies": "Single points on those structures in def2-TZVPD, with no counterpoise correction. ωB97M-V is the main method, and each molecule has the spin that is lowest in it. Open shells are unrestricted, and so is a singlet saddle, pair's complex or molecule with a partly filled d shell, where ωB97X-D3(BJ) finds that lower. Those states were tested for stability only in that functional, from which the others start. The d⁰ molecules of Cr, Ru and Os were tested too, unless a doubt says otherwise, but are taken as open shells only where all four functionals prefer that by 8 kJ/mol or more, since exact exchange favours it. Other singlet molecules are restricted and untested. r²SCAN has no exact exchange, and usually puts barriers too low. Spin–orbit coupling is left out, but for the levels of free O, OH and halogen atoms, which are from separate first-order PBE0 runs in our DFT code.", "CCSD(T)": "On restricted Hartree–Fock orbitals with a frozen core, in def2-TZVPP, plus MP2's change on going to def2-QZVPP. It isn't extrapolated to a complete basis. Transition metals' outer s and p shells, and the d shells of Ga to Br and In to I, are correlated in these valence bases with no counterpoise correction, which overbinds their saddles and complexes (by up to 26 kJ/mol, or 39%, in a few tests in MP2).", "thermal_terms": "Ideal gases at 1 bar, of rigid rotors with unscaled harmonic vibrations, each in one conformer. The entropy of modes under about 100 cm⁻¹ is damped by Grimme's formula. All the methods share these terms.", "rates": "Transition-state theory from the free reactants over each saddle, with Eckart's tunnelling. That is in series with their meeting, as hard spheres 5 Å across, and with the products' parting, by detailed balance with such a meeting (or for a single product, with its falling apart at kT/h). They're forward rates, in the limit of high pressure, with any complex in a steady state. An error of 10 kJ/mol changes one eightfold at 300 °C. The shared entropies' error can be tenfold too, and isn't in the spread."}, "known_errors": ["Against measurements on small molecules, ωB97M-V missed three of our five marks. Its reaction enthalpies are off by 7 kJ/mol on average (8%) in 27 cases with no transition metal, which passed, and by 20 (24%) in 14 with one, which missed. Its 16 rates of abstraction are off threefold on average, which passed. Its 12 other rates are off twentyfold, and their changes between like cases by 106%, which missed. The worst are its only two of transition metals: Ti(NMe2)4 with NH3 is ten million times too slow, for no known reason, and Fe(CO)4 with H2, which changes spin, 20,000 times too fast. Its 20 activation energies are off by 7 kJ/mol (42%), which missed. In that order CCSD(T), which lacks that Ti case, is off by 6%, 16%, elevenfold, eightfold and 21%. Four more cases have no calculated rate. Nearly all the rates are of silanes and germanes, and none is of Mo, W, Ru, Rh or Ir, nor of an exchange between centres, a silylation, an addition to an oxo or a transfer of O.", "In 47 random cases with a rate, most of them small, a separate search from other random starts gave one over ten times higher in 1 (2%), by 300,000 times, and over ten times lower in 2.", "DFT refines only the potential's lowest saddle for a stage, unless that fails. "], "molecules": {"MoCl4": {"spin": "triplet", "other_spins_over_it_kJ_mol": {"singlet, as one determinant that mixes spins (⟨S²⟩ is 1.00 in ωB97M-V), so the pure spin's gap can be twice this": {"ωB97M-V": 33.9, "PW6B95-D3(BJ)": 32.3, "PBE0-D3(BJ)": 35.2, "r²SCAN-D4": 42.2}}, "reacting_bonds": ["Mo–Cl 2.22 Å, order 1.12"], "charges_e": ["Mo +0.61"], "dipole_D": 0.01, "symmetry_number": 12}, "SiH3N(CH3)2": {"spin": "singlet", "reacting_bonds": ["Si–N 1.72 Å, order 1.11"], "charges_e": ["Si +0.34"], "dipole_D": 1.06, "symmetry_number": 1}, "Mo(N(CH3)2)Cl3": {"spin": "triplet", "other_spins_over_it_kJ_mol": {"singlet, as one determinant that mixes spins (⟨S²⟩ is 0.87 in ωB97M-V), so the pure spin's gap can be twice this": {"ωB97M-V": 28.0, "PW6B95-D3(BJ)": 25.0, "PBE0-D3(BJ)": 28.6, "r²SCAN-D4": 34.4}}, "reacting_bonds": ["Mo–N 1.86 Å, order 1.20"], "charges_e": ["Mo +0.61"], "dipole_D": 5.35, "symmetry_number": 1}, "SiH3Cl": {"spin": "singlet", "reacting_bonds": ["Si–Cl 2.05 Å, order 1.13"], "charges_e": ["Si +0.34"], "dipole_D": 1.34, "symmetry_number": 3}}, "reaction_enthalpy_at_298_K_kJ_mol": {"ωB97M-V": -32.1, "PW6B95-D3(BJ)": -27.7, "PBE0-D3(BJ)": -31.5, "r²SCAN-D4": -29.1, "CCSD(T)": -38.9, "range": "11.2 kJ/mol, 35% of their mean size", "signs": "agree"}, "of_which_zero_point_kJ_mol": -0.8, "reaction_entropy_at_298_K_J_mol_K": 2.4, "ωB97M-V_reaction_free_energy_at_1_bar_kJ_mol": {"100 °C": -32.8, "200 °C": -32.7, "300 °C": -32.6, "400 °C": -32.5}, "paths": [{"whole_spin": "triplet", "tries": 152, "path": "The lowest found. A lower one may exist.", "stages": [{"saddle_between": "the reactants' complex and the products' complex, by descents on the potential, whose saddle is like this one", "imaginary_mode_cm-1": "92i", "enthalpy_over_the_free_reactants_at_298_K_kJ_mol": {"ωB97M-V": -13.6, "PW6B95-D3(BJ)": -11.2, "PBE0-D3(BJ)": -15.2, "r²SCAN-D4": -7.7, "range": "7.5 kJ/mol, 63% of their mean size", "signs": "agree"}, "of_which_zero_point_kJ_mol": 8.7, "entropy_at_298_K_J_mol_K": -197.4, "parting": ["Mo–Cl 2.50 Å, order 0.56", "Si–N 2.03 Å, order 0.56"], "forming": ["Mo–N 2.04 Å, order 0.70", "Si–Cl 2.26 Å, order 0.70"], "charge_on_the_first_reactants_atoms_e": -0.06, "spin_on_them": 1.95, "structure_Å": "Mo 0.00 0.00 0.00; Cl 1.97 -1.14 -0.25; Cl -1.23 -1.66 0.83; Cl -0.22 0.55 -2.16; Cl -1.88 1.57 0.46; C 1.33 2.43 0.57; H 2.16 2.04 -0.04; H 0.58 2.90 -0.09; H 1.72 3.20 1.26; N 0.71 1.35 1.36; C 1.68 0.80 2.33; H 1.81 1.52 3.15; H 1.30 -0.14 2.75; H 2.64 0.61 1.85; Si -0.88 2.05 2.42; H -2.15 2.73 2.78; H 0.08 3.10 2.88; H -0.87 0.82 3.25"}], "lowest_complexes_found": [{"what": "the reactants' complex", "enthalpy_over_the_free_reactants_at_298_K_kJ_mol": {"ωB97M-V": -89.6, "PW6B95-D3(BJ)": -83.0, "PBE0-D3(BJ)": -82.5, "r²SCAN-D4": -74.7, "range": "14.9 kJ/mol, 18% of their mean size", "signs": "agree"}, "entropy_at_298_K_J_mol_K": -187.6, "parting": ["Mo–Cl 2.26 Å, order 1.03", "Si–N 1.80 Å, order 0.82"], "forming": ["Mo–N 2.32 Å, order 0.35", "Si–Cl 3.21 Å, order 0.04"], "charge_on_the_first_reactants_atoms_e": -0.13, "spin_on_them": 1.95}]}], "rates": {"°C": [100, 200, 300, 400], "log10_rate_constant_cm3_per_molecule_and_s": {"ωB97M-V": [-14.8, -15.0, -15.1, -15.1], "PW6B95-D3(BJ)": [-15.1, -15.2, -15.3, -15.3], "PBE0-D3(BJ)": [-14.6, -14.8, -14.9, -15.0], "r²SCAN-D4": [-15.6, -15.6, -15.6, -15.5], "range": [1.0, 0.8, 0.7, 0.5]}, "ωB97M-V_log10_chance_per_collision": [-5.3, -5.5, -5.6, -5.7], "ωB97M-V_limited_at_300_°C_by": "a saddle", "ωB97M-V_tunnelling_factor_at_the_highest_saddle": [1.0, 1.0, 1.0, 1.0]}, "doubts": ["Some of these results are doubtful; see the notes after them."], "notes_on_the_results": {"doubts": ["Its highest saddle lies below the free reactants in electronic energy, where transition-state theory overstates the rate. No barrier was sought on the way into the complex before it."]}, "run_times": ["search over shapes, conformers and spins, with the learned potential OrbMol-v2, 4 runs (5 to 13 atoms): 12 to 51 s each on 4 vCPUs (AMD EPYC).", "ωB97X-D3(BJ) relaxations and vibrations, and single points in four functionals, in PySCF (5 atoms): 1,090 s on 16 vCPUs (AMD EPYC).", "ωB97X-D3(BJ) relaxations and vibrations, and single points in four functionals, in PySCF, 2 runs (5 to 13 atoms): 37 to 245 s each on 4 vCPUs (AMD EPYC).", "ωB97X-D3(BJ) relaxations and vibrations, and single points in four functionals, in PySCF (13 atoms): 4,883 s on 8 vCPUs (AMD EPYC).", "search for a reaction's path, with the learned potential OrbMol-v2, 2 runs (18 atoms): 592 to 670 s each on 16 vCPUs (AMD EPYC).", "ωB97X-D3(BJ) saddle search and vibrations, and single points in four functionals, in PySCF (18 atoms): 2,196 s on 16 vCPUs (AMD EPYC).", "ωB97X-D3(BJ) relaxation of a complex, its vibrations, and single points in four functionals, in PySCF (18 atoms): 2,798 s on 16 vCPUs (AMD EPYC).", "CCSD(T) in a triple-zeta basis, and MP2 in that and a quadruple-zeta one, in PySCF (5 atoms): 1,144 s on 16 vCPUs (Intel Xeon).", "CCSD(T) in a triple-zeta basis, and MP2 in that and a quadruple-zeta one, in PySCF (13 atoms): 349 s on 8 vCPUs (AMD EPYC).", "CCSD(T) in a triple-zeta basis, and MP2 in that and a quadruple-zeta one, in PySCF (13 atoms): 11,631 s on 32 vCPUs (Intel Xeon).", "CCSD(T) in a triple-zeta basis, and MP2 in that and a quadruple-zeta one, in PySCF (5 atoms): 24 s on 4 vCPUs (AMD EPYC)."]}